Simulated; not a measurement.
{"series": "Adsorption of the monoaminosilanes on Si(100)-(2×1), with one Cl on each dimer atom", "what_changes": "the amino group", "about": "These values are gathered from the members' own records, and the series may have further members that aren't given here. A pair of members is compared in the methods that have both. The methods disagree on it if two put it in opposite orders, each by more than any stated margin, and it's otherwise too close to tell if one is within that margin. Signs are counted likewise. A percentage is null where the mean size is within the margin. Agreement between methods doesn't show that they're right.", "quantities": [{"quantity": "adsorption energy, in eV", "methods_and_checks": ["Plane-wave PAW DFT, with one adsorbate in a periodic slab's cell. A learned potential proposed the poses, r²SCAN+rVV10 relaxed the best, and the other functionals took its lowest structure, which they relaxed again on metals and left as it was elsewhere, so another form may be lower in them. Each value is for the lowest structure found in which the adsorbate stays whole, counted from the clean slab and the free adsorbate, and is negative for binding. A member that reacted in every start, or in effect in its lowest structure, is missing. Reactions weren't searched for and no barrier was calculated, so a member with no remark on a lower product may be only metastable too. Members can also differ in their cell, as each one's coverage shows, and unlike surfaces in their slab's thickness and in how fully they're ended."], "members": [{"member": "SiH3(NMe2)", "note": "0.8 per nm²; no bond to the surface; its class is unchecked against measurements", "r²SCAN+rVV10": -0.31, "rev-vdW-DF2": -0.3, "RPBE-D3": -0.3, "HSE06-D3": -0.35, "ωB97M-V": -0.34}, {"member": "SiH3(NEt2)", "note": "0.8 per nm²; no bond to the surface; its class is unchecked against measurements", "r²SCAN+rVV10": -0.39, "rev-vdW-DF2": -0.36, "RPBE-D3": -0.36, "HSE06-D3": -0.42, "ωB97M-V": -0.43}, {"member": "SiH3(NiPr2)", "note": "0.8 per nm²; no bond to the surface; its class is unchecked against measurements", "r²SCAN+rVV10": -0.43, "rev-vdW-DF2": -0.39, "RPBE-D3": -0.39, "HSE06-D3": -0.47, "ωB97M-V": -0.49}, {"member": "SiH3(NSi2H6)", "note": "0.8 per nm²; no bond to the surface; its class is unchecked against measurements", "r²SCAN+rVV10": -0.33, "rev-vdW-DF2": -0.33, "RPBE-D3": -0.33, "HSE06-D3": -0.44, "ωB97M-V": -0.4}], "agreement": {"margin": 0.05, "all methods": {"on_each_member's_sign": {"agree": 4, "disagree": 0}, "on_each_pair's_order": {"agree": 2, "disagree": 0, "too_close_to_tell": 4}}, "rev-vdW-DF2 against r²SCAN+rVV10": {"on_each_member's_sign": {"agree": 4, "disagree": 0}, "on_each_pair's_order": {"agree": 3, "disagree": 0, "too_close_to_tell": 3}, "mean_difference": 0.02, "mean_absolute_difference_as_percent_of_the_mean_size": 5.5, "mean_absolute_difference_in_changes_between_members_as_percent_of_their_mean_size": 33.3}, "RPBE-D3 against r²SCAN+rVV10": {"on_each_member's_sign": {"agree": 4, "disagree": 0}, "on_each_pair's_order": {"agree": 3, "disagree": 0, "too_close_to_tell": 3}, "mean_difference": 0.02, "mean_absolute_difference_as_percent_of_the_mean_size": 5.5, "mean_absolute_difference_in_changes_between_members_as_percent_of_their_mean_size": 33.3}, "HSE06-D3 against r²SCAN+rVV10": {"on_each_member's_sign": {"agree": 4, "disagree": 0}, "on_each_pair's_order": {"agree": 2, "disagree": 0, "too_close_to_tell": 4}, "mean_difference": -0.055, "mean_absolute_difference_as_percent_of_the_mean_size": 15.1, "mean_absolute_difference_in_changes_between_members_as_percent_of_their_mean_size": 57.1}, "ωB97M-V against r²SCAN+rVV10": {"on_each_member's_sign": {"agree": 4, "disagree": 0}, "on_each_pair's_order": {"agree": 3, "disagree": 0, "too_close_to_tell": 3}, "mean_difference": -0.05, "mean_absolute_difference_as_percent_of_the_mean_size": 13.7, "mean_absolute_difference_in_changes_between_members_as_percent_of_their_mean_size": 33.3}}}]}